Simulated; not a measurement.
{"material": "F-43m TiNiSn(110) on P-43m Cu₃NbSe₄(110)", "family": "junctions of semiconductors and insulators", "design": {"substrate": "Cu3NbSe4", "film": "TiNiSn", "fit": 1}, "method": "One abrupt interface between two stoichiometric slabs in vacuum, at 0 K, with the film strained to the substrate. Indices are on the axes of each space group's standard setting. Each crystal was relaxed beforehand in r²SCAN+rVV10 in VASP. The learned potential PET-MAD ranked its faces and endings, and with D3 chose the arrangement, and but for magnetic metals and some other magnets set the film's thinning and inner displacements and each slab's far face, which DFT holds as they are. r²SCAN+rVV10 in our DFT code (PAW, 480 eV, dipole correction) relaxed up to 6 Å on each side of the interface, and the same atoms of each slab alone, for up to three pairs of endings. The values are those of the pair with the highest work of separation less the cost of its two cuts, which is the potential's less what the bare slabs gain in DFT. Band edges are those of the unstrained bulk crystals in HSE06, plus any spin–orbit shift from r²SCAN in VASP, lined up by the atoms' potentials in each slab's middle, and followed to the interface along any field there.", "check_against_measurements": {"summary": "The valence offsets were compared with published measurements on 103 pairs, whatever face was measured, and the conduction offsets on 40, many of them derived from measured gaps. They were 0.91 and 0.93 eV off (root mean square). Half of the valence offsets were within 0.38 eV, but 19 missed by over 1 eV, and the worst by 3.9 eV. Sorted afterwards, those with a face that is said to be made neutral by a partly filled plane, or with a warning of a field, did no better than predicting no change, and those with a gap of over 6 eV were about 1.2 eV off. The work and the dipole are unchecked. About a fifth of the library was added after this comparison: most of its magnets, ordered alloys and semimetals, every crystal of over 24 atoms, and those with Pr, Nd or a noble gas.", "properties": {"valence offset": {"bar": "missed, with a mean error in a change of 0.92 eV, against a bar of 0.35 and 1.76 for predicting no change", "least_change_taken_as_resolved": "0.95 eV"}, "conduction offset": {"bar": "missed, with a mean error in a change of 0.70 eV, against a bar of 0.35 and 1.42 for predicting no change", "least_change_taken_as_resolved": "0.95 eV"}}}, "known_limit": "Our DFT code often warns that a k-mesh, which is shifted off Γ, lacks the crystal's symmetry. For 107 bulk crystals with that warning, the HSE06 gaps were within 0.1 eV of VASP's. Its effect on the slabs is untested.", "warnings": ["Nothing tests how far the two crystals would react in time, or whether this interface could be grown. Other faces, endings or oxygen contents can give very different values."], "caution": "Some of these results are doubtful; see the notes after them.", "substrate": {"formula": "Cu3NbSe4", "space_group": "P-43m", "lattice_lengths_A": [5.622, 5.622, 5.622], "face": "(110)", "cells_in_the_ending": 1, "outer_planes_before_relaxing": "CuSe, CuNbSe₂ at 2.0 Å (the cut goes through a plane of Cu₂Se₂, and leaves it partly filled, with CuSe)", "on_the_relaxed_bare_face": "each element's outermost atom lies at a depth of 0.0 Å for Se, 1.8 Å for Nb and 1.9 Å for Cu", "hse06_gap_eV": 2.15, "r2scan_rvv10_gap_without_spin_orbit_coupling_eV": 1.51, "spin_orbit_coupling_included": true, "bare_ionisation_energy_eV": 6.52, "bare_electron_affinity_eV": 4.37}, "film": {"formula": "TiNiSn", "space_group": "F-43m", "lattice_lengths_A": [5.893, 5.893, 5.893], "face": "(110)", "cells_in_the_ending": 1, "outer_planes_before_relaxing": "TiNiSn, TiNiSn at 2.1 Å", "on_the_relaxed_bare_face": "each element's outermost atom lies at a depth of 0.0 Å for Sn, 0.5 Å for Ni and 0.5 Å for Ti", "note": "The lattice lengths are the unstrained crystal's, and the bare levels the strained film's.", "hse06_gap_eV": 0.6, "r2scan_rvv10_gap_without_spin_orbit_coupling_eV": 0.54, "spin_orbit_coupling_included": true, "bare_ionisation_energy_eV": 4.96, "bare_electron_affinity_eV": 4.37}, "fit": "2 cells of TiNiSn(110) on 1 of Cu₃NbSe₄(110), with [001] along [001], in 44.7 Å² and 114 atoms; the film is strained by −4.6% and −4.6% in the plane and +3.4% along its normal", "values": {"valence_offset_eV": 0.51, "conduction_offset_eV": -1.04, "work_of_separation_J_per_m2": 1.71, "shortest_distance_across_A": 2.35, "interface_dipole_eV": -1.04, "alignment": "straddling (type I), with the lower conduction edge in TiNiSn and the higher valence edge in TiNiSn"}, "standard_errors": {}, "definitions": {"valence_offset_eV": "The film's valence edge less the substrate's.", "conduction_offset_eV": "The film's conduction edge less the substrate's.", "work_of_separation_J_per_m2": "The energy to part the interface into two relaxed slabs, with the film still strained.", "shortest_distance_across_A": "The shortest distance between an atom of the substrate and one of the film.", "interface_dipole_eV": "How far joining raises the film's levels against the substrate's, from where a common vacuum level puts them."}, "search": ["the learned potential PET-MAD, with D3's dispersion, relaxed 32 placings, and has a work of separation of 1.81 J/m² for this one", "Cu₃NbSe₄ ends, before relaxing and in one cell of its face, in CuSe, CuNbSe₂ at 2.0 Å (the cut goes through a plane of Cu₂Se₂, and leaves it partly filled, with CuSe)", "TiNiSn ends, before relaxing and in one cell of its face, in TiNiSn, TiNiSn at 2.1 Å"], "other_endings": [], "bonding": "shortest distance across 2.35 Å (Ni–Se, the film's atom first); contacts within 1.17 times their covalent radii and 0.7 Å of both atoms' shortest: Ni–Se 2.2 per nm² at 2.35 Å, Ni–Cu 4.5 per nm² at 2.45–2.56 Å, Ti–Se 4.5 per nm² at 2.53–2.58 Å, Ti–Cu 6.7 per nm² at 2.63–2.83 Å, Sn–Cu 6.7 per nm² at 2.72–3.10 Å, Sn–Nb 2.2 per nm² at 3.11 Å, Ti–Nb 2.2 per nm² at 3.22 Å", "structure": {"cell_A": [[5.622, 0.0, 0.0], [0.0, 7.951, 0.0], [0.0, 0.0, 60.48]], "symbols": "Se Cu Cu Nb Se Se Se Cu Cu Se Cu Nb Se Se Se Cu Cu Se Cu Nb Se Se Se Cu Cu Se Cu Nb Se Se Se Cu Cu Se Cu Nb Se Se Se Cu Cu Se Cu Nb Se Se Cu Se Ti Ni Sn Ti Ni Sn Ti Ni Sn Ti Ni Sn Ti Ni Sn Ti Ni Sn Ti Ni Sn Ti Ni Sn Ti Ni Sn Ti Ni Sn Ti Ni Sn Ti Ni Sn Ti Ni Sn Ti Ni Sn Ti Ni Sn Ti Ni Sn Ti Ni Sn Ti Ni Sn Ti Ni Sn Ti Ni Sn Ti Ni Sn Ti Ni Sn", "substrate_atoms": 48, "positions_from_the_learned_potential_A": [[4.3, 0.24, 6.94], [3.05, 2.12, 7.43], [0.01, 0.03, 8.96], [2.81, 7.94, 8.91], [1.38, 2.06, 9.05], [1.4, 6.0, 8.91], [4.23, 3.98, 10.93], [2.76, 5.95, 10.91], [2.85, 1.96, 10.97], [4.21, 7.91, 10.92], [0.0, 3.98, 12.92], [2.81, 3.98, 12.92], [1.4, 5.98, 12.92], [1.4, 1.98, 12.92], [4.23, 0.0, 14.9], [2.81, 1.99, 14.91], [2.81, 5.96, 14.91], [4.23, 3.98, 14.92], [0.0, 0.0, 16.9], [2.81, 0.0, 16.9], [1.4, 2.0, 16.9], [1.4, 5.95, 16.9], [4.23, 3.98, 18.87], [2.81, 5.96, 18.89], [2.81, 1.99, 18.89], [4.23, 0.0, 18.9], [0.0, 3.98, 20.87], [2.81, 3.98, 20.87], [1.4, 5.98, 20.87], [1.4, 1.98, 20.87], [4.23, 0.0, 22.85], [2.81, 1.99, 22.86], [2.81, 5.96, 22.86], [4.23, 3.98, 22.87], [0.0, 0.0, 24.85], [2.81, 0.0, 24.85], [1.4, 2.0, 24.85], [1.4, 5.95, 24.85], [4.21, 4.02, 27.19], [2.83, 5.91, 26.82], [2.81, 2.04, 26.84], [4.21, 0.0, 26.85], [4.97, 5.01, 29.43], [2.45, 3.87, 28.93], [1.34, 6.13, 28.67], [1.02, 2.04, 28.42], [2.86, 6.1, 30.57], [3.85, 1.91, 30.16], [4.01, 4.01, 53.17], [5.39, 6.0, 53.18], [1.27, 4.01, 53.54], [1.11, 6.0, 51.19], [2.48, 4.01, 51.15], [3.95, 6.0, 51.11], [3.9, 4.01, 48.98], [5.29, 6.0, 48.98], [1.13, 4.01, 49.01], [1.09, 6.0, 46.85], [2.47, 4.01, 46.85], [3.94, 6.0, 46.85], [3.9, 4.01, 44.69], [5.28, 6.0, 44.69], [1.13, 4.01, 44.69], [1.09, 6.0, 42.54], [2.47, 4.01, 42.54], [3.94, 6.0, 42.54], [3.9, 4.01, 40.38], [5.28, 6.0, 40.38], [1.13, 4.01, 40.38], [1.09, 6.0, 38.23], [2.47, 4.01, 38.23], [3.94, 6.0, 38.23], [3.91, 4.02, 36.1], [5.29, 6.0, 36.08], [1.14, 4.01, 36.06], [1.08, 6.01, 33.87], [2.47, 4.01, 33.92], [3.94, 5.99, 33.95], [3.9, 3.93, 31.8], [5.13, 6.0, 31.72], [1.16, 4.08, 31.67], [4.01, 0.04, 53.17], [5.39, 2.02, 53.18], [1.27, 0.03, 53.54], [1.11, 2.02, 51.19], [2.48, 0.03, 51.15], [3.95, 2.02, 51.11], [3.9, 0.03, 48.98], [5.29, 2.02, 48.98], [1.13, 0.03, 49.01], [1.09, 2.02, 46.85], [2.47, 0.03, 46.85], [3.94, 2.02, 46.85], [3.9, 0.03, 44.69], [5.28, 2.02, 44.69], [1.13, 0.03, 44.69], [1.09, 2.02, 42.54], [2.47, 0.03, 42.54], [3.94, 2.02, 42.54], [3.9, 0.03, 40.38], [5.28, 2.02, 40.38], [1.13, 0.03, 40.38], [1.09, 2.02, 38.23], [2.47, 0.03, 38.23], [3.94, 2.02, 38.23], [3.91, 0.03, 36.09], [5.3, 2.03, 36.12], [1.13, 0.03, 36.07], [1.13, 2.01, 33.88], [2.49, 0.04, 33.95], [3.97, 2.04, 34.01], [3.93, 0.11, 31.91], [5.4, 2.02, 31.91], [1.19, 7.92, 31.63]], "relaxed_positions_A": [[4.3, 0.24, 6.94], [3.05, 2.12, 7.43], [0.01, 0.03, 8.96], [2.81, 7.94, 8.91], [1.38, 2.06, 9.05], [1.4, 6.0, 8.91], [4.23, 3.98, 10.93], [2.76, 5.95, 10.91], [2.85, 1.96, 10.97], [4.21, 7.91, 10.92], [0.0, 3.98, 12.92], [2.81, 3.98, 12.92], [1.4, 5.98, 12.92], [1.4, 1.98, 12.92], [4.23, 0.0, 14.9], [2.81, 1.99, 14.91], [2.81, 5.96, 14.91], [4.23, 3.98, 14.92], [0.0, 0.0, 16.9], [2.81, 0.0, 16.9], [1.4, 2.0, 16.9], [1.4, 5.95, 16.9], [4.23, 3.98, 18.87], [2.81, 5.96, 18.89], [2.81, 1.99, 18.89], [4.23, 0.0, 18.9], [0.0, 3.98, 20.87], [2.81, 3.98, 20.87], [1.4, 5.98, 20.87], [1.4, 1.98, 20.87], [4.23, 0.0, 22.85], [2.81, 1.99, 22.86], [2.81, 5.96, 22.86], [4.23, 3.98, 22.87], [0.0, 0.0, 24.85], [2.81, 0.0, 24.85], [1.4, 2.0, 24.85], [1.4, 5.95, 24.85], [4.23, 4.06, 27.19], [2.79, 5.92, 26.85], [2.83, 2.05, 26.81], [4.2, 0.0, 26.85], [4.92, 5.09, 29.46], [2.48, 3.89, 28.93], [1.32, 6.14, 28.72], [1.05, 2.09, 28.41], [2.81, 6.06, 30.63], [3.87, 1.92, 30.18], [4.05, 4.01, 53.23], [5.43, 6.0, 53.24], [1.31, 4.01, 53.6], [1.15, 6.0, 51.25], [2.52, 4.01, 51.21], [3.98, 6.0, 51.17], [3.94, 4.01, 49.04], [5.33, 6.0, 49.04], [1.17, 4.01, 49.07], [1.13, 6.0, 46.91], [2.51, 4.01, 46.91], [3.98, 6.0, 46.91], [3.94, 4.01, 44.75], [5.32, 6.0, 44.75], [1.17, 4.01, 44.75], [1.13, 6.0, 42.6], [2.51, 4.01, 42.6], [3.98, 6.0, 42.6], [3.94, 4.01, 40.44], [5.32, 6.0, 40.44], [1.17, 4.01, 40.44], [1.13, 6.0, 38.29], [2.51, 4.01, 38.29], [3.98, 6.0, 38.29], [3.95, 4.01, 36.15], [5.32, 5.99, 36.13], [1.18, 4.01, 36.12], [1.12, 6.0, 33.92], [2.49, 4.01, 33.95], [3.97, 5.97, 33.99], [3.89, 3.91, 31.82], [5.12, 5.99, 31.74], [1.13, 4.05, 31.73], [4.05, 0.03, 53.23], [5.43, 2.02, 53.24], [1.31, 0.03, 53.6], [1.15, 2.02, 51.25], [2.52, 0.03, 51.21], [3.98, 2.02, 51.17], [3.94, 0.03, 49.04], [5.33, 2.02, 49.04], [1.17, 0.03, 49.07], [1.13, 2.02, 46.91], [2.51, 0.03, 46.91], [3.98, 2.02, 46.91], [3.94, 0.03, 44.75], [5.32, 2.02, 44.75], [1.17, 0.03, 44.75], [1.13, 2.02, 42.6], [2.51, 0.03, 42.6], [3.98, 2.02, 42.6], [3.94, 0.03, 40.44], [5.32, 2.02, 40.44], [1.17, 0.03, 40.44], [1.13, 2.02, 38.29], [2.51, 0.03, 38.29], [3.98, 2.02, 38.29], [3.95, 0.03, 36.14], [5.34, 2.02, 36.17], [1.18, 0.03, 36.13], [1.15, 2.0, 33.94], [2.52, 0.03, 33.98], [3.99, 2.04, 34.06], [3.93, 0.1, 31.93], [5.38, 1.99, 31.97], [1.17, 7.93, 31.71]], "largest_force_eV_per_A": 0.026}, "notes_on_the_results": {"warnings": ["Cu₃NbSe₄'s bare levels, and so the dipole, are those of its partly filled plane, and may be far from a real surface's. So may the line-up, where the crystals hardly bond.", "In the slab of TiNiSn, the elements' potentials have shifted from the bulk's by amounts that differ by 0.40 eV, and their mean places its edges.", "Alone, the slab of TiNiSn has states deep in its gap, as a face that isn't fully reconstructed does. Its bare levels, the dipole and the work may therefore be far from a real surface's, and so may the line-up where the crystals hardly bond.", "The joined cell has next to no gap in r²SCAN, so the offsets depend on how the states there are filled.", "The joined cell has rearranged, moving an atom of Se in Cu₃NbSe₄ by 2.2 Å, and another search could end elsewhere.", "The crystals have begun to react or mix, and the values include that. These atoms have lost at least half of their shortest bonds to their own crystal, and are bonded to the other: 2 Cu of Cu₃NbSe₄ (from Se to Ni) and 1 Se of Cu₃NbSe₄ (from Cu to Ni).", "Alone, the slab of Cu₃NbSe₄ has rearranged, moving an atom of Cu by 2.9 Å. Its bare levels are that slab's, and the work is measured against it."]}, "run_times": ["structure search with the learned potential PET-MAD and D3 (114 atoms): 274 s on 16 vCPUs (AMD EPYC).", "r²SCAN+rVV10 potentials and edges of a bulk crystal in our DFT code, 2 runs (3 to 8 atoms): 6 to 7 s each on 16 vCPUs (AMD EPYC).", "HSE06 band edges of a bulk crystal in our DFT code, 2 runs (3 to 8 atoms): 9 to 23 s each on 16 vCPUs (AMD EPYC, Intel Xeon).", "r²SCAN+rVV10 relaxation of a slab in our DFT code, 3 runs (48 to 114 atoms): 98 to 825 s each on 16 vCPUs (Intel Xeon).", "r²SCAN+rVV10 single point of a slab in our DFT code, 3 runs (48 to 114 atoms): 56 to 299 s each on 16 vCPUs (Intel Xeon)."]}